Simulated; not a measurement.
{"formula": "Sr5Si2P6", "space_group": "Pbam", "property": "lattice thermal conductivity", "of": {"temperature_K": 600}, "method": {"name": "the phonons' Boltzmann equation with three-phonon, four-phonon and isotope scattering, and wave-like tunnelling between branches, on forces from r²SCAN+rVV10", "program": "The DFT code, phono3py 4.13 and FourPhonon 1.3, with our own scripts for the force constants", "known_error": "In our test of r²SCAN near 300 K on 44 crystals that are bonded in three dimensions, it lay typically 13% above single crystals' measured values and 50% above polycrystals', and one in ten was off by a factor of 2."}, "notes": ["The crystal is taken as perfectly ordered, and any mixing of its elements on one kind of site, as in a solid solution, would usually lower the conductivity, and greatly if their masses differ widely.", "The conductivity is a mean over directions, for the perfect lattice as it is at 0 K, whether or not that survives to this temperature.", "The force constants were fitted to the forces in 54 randomly displaced supercells, with Born charges found by perturbation theory with r²SCAN.", "The strongest bonds set the cubic forces' share, which says little of a loosely held atom.", "The carriers' medians are weighted by the heat that each mode carries, and that of the free path needn't be the product of the other two. These medians follow whichever modes still carry the heat, so more scattering can raise them.", "The carriers' speed along a direction is only its part that way, and the figures that name no direction are of the mean.", "Branches are counted from the lowest at each wavevector.", "The phonons' mesh has 195 wavevectors, and a listed mode's share of the heat is that of all its equivalent wavevectors together. The modes nearest Γ also stand for the longer waves that the mesh misses, so their shares, and those of the lowest frequencies, depend on the mesh.", "Tunnelling between branches is in the conductivity, and is left out of the shares of the heat and of the medians.", "An element's sites are numbered in the order in which the structure lists them.", "Wavevectors q are in the reciprocal axes of the conventional cell."], "caution": "The crystal's structure or ground state is in some doubt; see the notes after the results.", "values": {"conductivity_W_per_m_K": 1.7, "conductivity_by_axis_W_per_m_K": {"a": 1.3, "b": 1.1, "c": 2.7}, "isotopically_pure_conductivity_W_per_m_K": 1.7, "conductivity_in_100_nm_grains_W_per_m_K": 1.4, "conductivity_by_axis_within_one_100_nm_grain_W_per_m_K": {"a": 0.99, "b": 0.92, "c": 2.4}, "frequency_below_which_heat_is_carried_in_100_nm_grains_cm-1": {"50%": 68, "90%": 203}, "percent_of_heat_by_the_lowest_three_branches_in_100_nm_grains": 41, "lattice_thermal_diffusivity_mm2_per_s": 1.0, "isochoric_heat_capacity_MJ_per_m3_K": 1.64, "heat_carriers": {"median_free_path_nm": 11, "median_speed_km_per_s": 2.5, "median_lifetime_ps": 4.1, "percent_of_heat_capacity_that_carries_half_the_heat": 1.2}, "heat_carriers_along_the_best_direction": {"median_speed_km_per_s": 1.9, "median_lifetime_ps": 2.8, "percent_of_heat_capacity_that_carries_half_the_heat": 2.4}, "heat_carriers_along_the_worst_direction": {"median_speed_km_per_s": 2.2, "median_lifetime_ps": 6.8, "percent_of_heat_capacity_that_carries_half_the_heat": 0.2}, "frequency_below_which_heat_is_carried_cm-1": {"50%": 56, "90%": 185}, "percent_of_heat_by_frequency_cm-1": {"0 to 50": 43, "50 to 100": 33, "100 to 150": 11, "150 to 200": 5, "200 to 250": 4, "250 to 300": 2, "over 300": 4}, "percent_of_heat_by_branch": {"1": 14, "2": 22, "3": 14, "4": 5, "5": 4, "6": 3, "7 to 78": 39}, "modes_that_carry_the_most_heat": [{"branch": 3, "at": "q = (0, 0, 1/13)", "equivalent_wavevectors": 2, "frequency_cm-1": 36, "speed_km_per_s": 5.4, "lifetime_ps": 18, "percent_of_heat": 4.0}, {"branch": 2, "at": "q = (1/5, 1/3, 1/13)", "equivalent_wavevectors": 8, "frequency_cm-1": 39, "speed_km_per_s": 3.2, "lifetime_ps": 11, "percent_of_heat": 3.2}, {"branch": 2, "at": "q = (1/5, 0, 0)", "equivalent_wavevectors": 2, "frequency_cm-1": 20, "speed_km_per_s": 3.5, "lifetime_ps": 40, "percent_of_heat": 3.0}, {"branch": 3, "at": "q = (0, 1/3, 0)", "equivalent_wavevectors": 2, "frequency_cm-1": 41, "speed_km_per_s": 4.8, "lifetime_ps": 10, "percent_of_heat": 2.6}, {"branch": 3, "at": "q = (1/5, 0, 0)", "equivalent_wavevectors": 2, "frequency_cm-1": 30, "speed_km_per_s": 5.2, "lifetime_ps": 14, "percent_of_heat": 2.4}, {"branch": 2, "at": "q = (1/5, 0, 1/13)", "equivalent_wavevectors": 4, "frequency_cm-1": 29, "speed_km_per_s": 3.3, "lifetime_ps": 15, "percent_of_heat": 2.2}, {"branch": 3, "at": "q = (1/5, 0, 1/13)", "equivalent_wavevectors": 4, "frequency_cm-1": 42, "speed_km_per_s": 4.8, "lifetime_ps": 7.2, "percent_of_heat": 2.1}, {"branch": 2, "at": "q = (0, 1/3, 0)", "equivalent_wavevectors": 2, "frequency_cm-1": 28, "speed_km_per_s": 3.4, "lifetime_ps": 17, "percent_of_heat": 2.1}], "heat_capacity_weighted_anharmonic_linewidth_percent_of_frequency": 3.3, "cubic_forces_at_classical_thermal_displacements_percent_of_harmonic": 27, "four_phonon_percent_of_heat_carrying_phonons_scattering": 9, "tunnelling_percent_of_conductivity": 13}, "structure": {"cell": {"a": 11.959, "b": 13.621, "c": 3.942}, "sites": [["Sr", "2a", 0, 0, 0], ["Sr", "4g", 0.1192, 0.2356, 0], ["Sr", "4g", 0.123, 0.5721, 0], ["Si", "4h", 0.2227, 0.9022, 0.5], ["P", "4g", 0.1471, 0.8199, 0], ["P", "4h", 0.09, 0.3957, 0.5], ["P", "4h", 0.1779, 0.0648, 0.5]], "relaxed_in": "r²SCAN+rVV10", "starting_structure": "a guess, made by putting other elements into another crystal's structure, and relaxing or resizing it with learned potentials"}, "ground_state": {"method": "r²SCAN+rVV10", "program": "dft", "energy_above_hull_meV_per_atom": 58, "magnetic_order": "none"}, "notes_on_the_results": {"notes": ["The conductivity would be 10% higher without four-phonon scattering, and 3% lower in the relaxation-time approximation.", "Our own correction for the longest sound waves, which phono3py's mesh samples poorly, gives 12% of the conductivity.", "The grains' walls are taken to scatter every phonon. The conductivity in grains includes 0.23 W/(m K) of tunnelling, which was calculated again with the walls' scattering added to the modes' widths. The values by axis within one grain include tunnelling.", "Tunnelling isn't calculated again for the mean values without four-phonon scattering and with one isotope of each element, but is held at 0.23 W/(m K).", "By the fitted force constants, the lowest optical mode at Γ is 50 cm⁻¹, moving the atoms mostly along c, with 76% of its kinetic energy on Sr (37% on Sr3 and 21% on Sr1) and 18% on P; and the lowest mode of the waves that double the cell, at q = (0, 1/2, 0), is 33 cm⁻¹, moving the atoms mostly along c, with 69% of its kinetic energy on Sr (28% on Sr3 and 25% on Sr2) and 24% on P. Under 40 cm⁻¹ the fit can be off by tens of cm⁻¹, and can hide a weak instability. A mode can be low because its atoms are heavy, so these shares needn't show which atom is held most loosely.", "A separate calculation of its harmonic spectrum, by frozen waves, found no imaginary mode at its own wavevectors.", "The remaining notes are on the crystal's structure and ground state.", "In r²SCAN+rVV10, a gap as narrow as this crystal's is often half the real one, or less."]}, "run_times": {"this_property": ["Drawing of randomly displaced supercells: 2 s on 4 vCPUs (AMD EPYC).", "r²SCAN+rVV10 single point, 58 runs: from 17 s (78 atoms, 2×2×2 k-mesh) to 2.3 min (130 atoms, 18 k-points) on 16 vCPUs, summing to 55 min.", "r²SCAN DFPT permittivity and Born charges with their ground state (26 atoms, 56 k-points, further k-points of its own for the field's response): 3.2 min on 16 vCPUs (Intel Xeon).", "phono3py and FourPhonon, phonon Boltzmann transport with three-phonon scattering and randomly sampled four-phonon processes, after a fit of force constants to given forces (26 atoms, 195 three-phonon q-points): 3.7 min on 16 vCPUs (AMD EPYC).", "Together these used 17 vCPU-hours."]}}